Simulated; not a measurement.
{"material": "P-4m2 AlInAs₂(100) [zincblende (110)] on Pnnm InS(010)", "family": "junctions of semiconductors and insulators", "design": {"substrate": "InS", "film": "AlInAs2", "fit": 1}, "method": "One abrupt interface between two stoichiometric slabs in vacuum, at 0 K, with the film strained to the substrate. Indices are on the axes of each space group's standard setting. Each crystal was relaxed beforehand in r²SCAN+rVV10 in VASP. The learned potential PET-MAD ranked its faces and endings, and with D3 chose the arrangement, and but for magnetic metals and some other magnets set the film's thinning and inner displacements and each slab's far face, which DFT holds as they are. r²SCAN+rVV10 in our DFT code (PAW, 480 eV, dipole correction) relaxed up to 6 Å on each side of the interface, and the same atoms of each slab alone, for up to three pairs of endings. The values are those of the pair with the highest work of separation less the cost of its two cuts, which is the potential's less what the bare slabs gain in DFT. Band edges are those of the unstrained bulk crystals in HSE06, plus any spin–orbit shift from r²SCAN in VASP, lined up by the atoms' potentials in each slab's middle, and followed to the interface along any field there.", "check_against_measurements": {"summary": "The valence offsets were compared with published measurements on 103 pairs, whatever face was measured, and the conduction offsets on 40, many of them derived from measured gaps. They were 0.91 and 0.93 eV off (root mean square). Half of the valence offsets were within 0.38 eV, but 19 missed by over 1 eV, and the worst by 3.9 eV. Sorted afterwards, those with a face that is said to be made neutral by a partly filled plane, or with a warning of a field, did no better than predicting no change, and those with a gap of over 6 eV were about 1.2 eV off. The work and the dipole are unchecked. About a fifth of the library was added after this comparison: most of its magnets, ordered alloys and semimetals, every crystal of over 24 atoms, and those with Pr, Nd or a noble gas.", "properties": {"valence offset": {"bar": "missed, with a mean error in a change of 0.92 eV, against a bar of 0.35 and 1.76 for predicting no change", "least_change_taken_as_resolved": "0.95 eV"}, "conduction offset": {"bar": "missed, with a mean error in a change of 0.70 eV, against a bar of 0.35 and 1.42 for predicting no change", "least_change_taken_as_resolved": "0.95 eV"}}}, "warnings": ["Under this face, AlInAs₂'s ordered cell has planes with unlike shares of In and Al, where a random alloy's are alike. So its bare levels and the values belong to this ordering and ending, and needn't be the alloy's.", "AlInAs₂ is a small ordered cell, which stands for a crystal whose mixed atoms are usually disordered. Its gap and band edges may differ from a random one's by a few tenths of an eV.", "Nothing tests how far the two crystals would react in time, or whether this interface could be grown. Other faces, endings or oxygen contents can give very different values."], "caution": "Some of these results are doubtful; see the notes after them.", "substrate": {"formula": "InS", "space_group": "Pnnm", "lattice_lengths_A": [4.488, 10.7, 3.954], "face": "(010)", "cells_in_the_ending": 1, "outer_planes_before_relaxing": "S, In at 0.4 Å, In at 2.9 Å", "on_the_relaxed_bare_face": "each element's outermost atom lies at a depth of 0.0 Å for S and 1.0 Å for In", "hse06_gap_eV": 1.89, "r2scan_rvv10_gap_without_spin_orbit_coupling_eV": 1.48, "spin_orbit_coupling_included": true, "bare_ionisation_energy_eV": 6.91, "bare_electron_affinity_eV": 5.02}, "film": {"formula": "AlInAs2", "space_group": "P-4m2", "lattice_lengths_A": [4.14, 4.14, 5.898], "face": "(100)", "cells_in_the_ending": 1, "outer_planes_before_relaxing": "AlAs, InAs at 2.1 Å", "on_the_relaxed_bare_face": "each element's outermost atom lies at a depth of 0.0 Å for As, 0.8 Å for Al and 2.3 Å for In", "note": "The lattice lengths are the unstrained crystal's, and the bare levels the strained film's.", "hse06_gap_eV": 1.4, "r2scan_rvv10_gap_without_spin_orbit_coupling_eV": 1.22, "spin_orbit_coupling_included": true, "bare_ionisation_energy_eV": 5.37, "bare_electron_affinity_eV": 3.97}, "fit": "3 cells of AlInAs₂(100) on 4 of InS(010), with [010] along [001], in 71.0 Å² and 152 atoms; the film is strained by +1.5% and −4.5% in the plane and +0.5% along its normal", "values": {"valence_offset_eV": 0.47, "conduction_offset_eV": -0.02, "work_of_separation_J_per_m2": 1.22, "shortest_distance_across_A": 2.24, "interface_dipole_eV": -1.06, "alignment": "between types I and II, as the two conduction edges are nearly level"}, "standard_errors": {}, "definitions": {"valence_offset_eV": "The film's valence edge less the substrate's.", "conduction_offset_eV": "The film's conduction edge less the substrate's.", "work_of_separation_J_per_m2": "The energy to part the interface into two relaxed slabs, with the film still strained.", "shortest_distance_across_A": "The shortest distance between an atom of the substrate and one of the film.", "interface_dipole_eV": "How far joining raises the film's levels against the substrate's, from where a common vacuum level puts them."}, "search": ["the learned potential PET-MAD, with D3's dispersion, relaxed 32 placings of 2 pairs of endings, and has a work of separation of 1.21 J/m² for this one", "InS ends, before relaxing and in one cell of its face, in S, In at 0.4 Å, In at 2.9 Å", "AlInAs₂ ends, before relaxing and in one cell of its face, in AlAs, InAs at 2.1 Å", "AlInAs₂'s indices are on its ordered cell's axes, and its (100) is the (110) face of its parent zincblende"], "other_endings": ["in the same DFT with AlInAs₂ ending in InAs, AlAs at 2.1 Å, which ranks 0.34 J/m² behind: valence offset +0.33 eV, conduction offset −0.16 eV, dipole −1.31 eV and work of separation 0.88 J/m², with a bare ionisation energy of 5.27 eV for AlInAs₂ and In–S nearest across (its joined cell's furthest atom, of In, moved 0.81 Å; less sure, for a rearranged bare slab)"], "bonding": "shortest distance across 2.24 Å (Al–S, the film's atom first); contacts within 1.17 times their covalent radii and 0.7 Å of both atoms' shortest: Al–S 4.2 per nm² at 2.24–2.32 Å, As–In 4.2 per nm² at 2.62–2.71 Å", "structure": {"cell_A": [[3.954, 0.0, 0.0], [0.0, 17.951, 0.0], [0.0, 0.0, 64.0]], "symbols": "S In In S S In In S S In In S S In In S S In In S S In In S S In In S S In In S S In In S S In In S S In In S S In In S S In In S S In In S S In In S S In In S S In In S S In In S S In In S S In In S In As Al As In As Al As In As Al As In As Al As In As Al As In As Al As In As Al As In As Al As In As Al As In As Al As In As Al As In As Al As In As Al As In As Al As In As Al As In As Al As In As Al As In As Al As", "substrate_atoms": 80, "positions_from_the_learned_potential_A": [[1.96, 1.84, 6.79], [3.94, 0.79, 7.78], [0.0, 3.92, 10.2], [1.98, 2.33, 10.54], [0.0, 0.08, 12.64], [1.98, 1.68, 13.0], [1.98, 2.8, 15.55], [0.0, 4.4, 15.91], [1.98, 2.16, 17.99], [0.0, 0.56, 18.35], [0.0, 3.93, 20.9], [1.98, 2.33, 21.26], [0.0, 0.08, 23.34], [1.98, 1.68, 23.7], [1.98, 2.8, 26.25], [0.0, 4.4, 26.61], [1.97, 2.21, 28.68], [3.94, 0.64, 29.1], [3.82, 4.63, 31.47], [1.86, 3.15, 32.06], [1.96, 6.33, 6.79], [3.94, 5.27, 7.78], [0.0, 8.41, 10.2], [1.98, 6.82, 10.54], [0.0, 4.57, 12.64], [1.98, 6.17, 13.0], [1.98, 7.29, 15.55], [0.0, 8.89, 15.91], [1.98, 6.65, 17.99], [0.0, 5.05, 18.35], [0.0, 8.42, 20.9], [1.98, 6.82, 21.26], [0.0, 4.57, 23.34], [1.98, 6.17, 23.7], [1.98, 7.29, 26.25], [0.0, 8.89, 26.61], [2.0, 6.76, 28.64], [0.03, 5.17, 28.89], [3.94, 8.15, 31.58], [1.99, 6.5, 32.06], [1.96, 10.81, 6.79], [3.94, 9.76, 7.78], [0.0, 12.9, 10.2], [1.98, 11.3, 10.54], [0.0, 9.06, 12.64], [1.98, 10.66, 13.0], [1.98, 11.78, 15.55], [0.0, 13.38, 15.91], [1.98, 11.13, 17.99], [0.0, 9.54, 18.35], [0.0, 12.9, 20.9], [1.98, 11.3, 21.26], [0.0, 9.06, 23.34], [1.98, 10.66, 23.7], [1.98, 11.78, 26.25], [0.0, 13.38, 26.61], [1.98, 11.06, 28.73], [0.01, 9.45, 29.07], [0.0, 12.72, 31.77], [1.98, 11.08, 32.25], [1.96, 15.3, 6.79], [3.94, 14.25, 7.78], [0.0, 17.39, 10.2], [1.98, 15.79, 10.54], [0.0, 13.55, 12.64], [1.98, 15.15, 13.0], [1.98, 16.27, 15.55], [0.0, 17.87, 15.91], [1.98, 15.62, 17.99], [0.0, 14.02, 18.35], [0.0, 17.39, 20.9], [1.98, 15.79, 21.26], [0.0, 13.55, 23.34], [1.98, 15.15, 23.7], [1.98, 16.27, 26.25], [0.0, 17.87, 26.61], [1.98, 15.57, 28.75], [3.95, 13.96, 29.13], [3.92, 0.2, 31.93], [1.94, 16.55, 32.25], [3.94, 0.04, 56.52], [1.96, 4.57, 57.21], [1.97, 3.48, 55.01], [3.94, 2.06, 54.92], [3.94, 0.47, 52.82], [1.96, 4.77, 52.87], [1.96, 3.48, 50.78], [3.94, 2.07, 50.77], [3.93, 0.49, 48.69], [1.96, 4.8, 48.69], [1.96, 3.48, 46.61], [3.94, 2.07, 46.61], [3.93, 0.49, 44.53], [1.96, 4.8, 44.53], [1.96, 3.48, 42.45], [3.94, 2.07, 42.45], [3.93, 0.49, 40.37], [1.96, 4.8, 40.37], [1.95, 3.54, 38.22], [3.93, 2.1, 38.29], [3.92, 0.28, 36.43], [1.95, 4.79, 36.02], [1.91, 2.96, 34.3], [3.89, 1.59, 34.25], [3.94, 6.02, 56.52], [1.96, 10.56, 57.21], [1.97, 9.46, 55.01], [3.94, 8.04, 54.92], [3.94, 6.45, 52.82], [1.96, 10.75, 52.87], [1.96, 9.46, 50.78], [3.94, 8.05, 50.77], [3.93, 6.47, 48.69], [1.96, 10.78, 48.69], [1.96, 9.46, 46.61], [3.94, 8.05, 46.61], [3.93, 6.47, 44.53], [1.96, 10.78, 44.53], [1.96, 9.46, 42.45], [3.94, 8.05, 42.45], [3.93, 6.47, 40.37], [1.96, 10.78, 40.37], [1.96, 9.41, 38.31], [3.94, 7.98, 38.19], [3.94, 6.53, 35.92], [1.97, 10.98, 36.42], [1.99, 9.93, 34.27], [0.01, 8.56, 34.16], [3.94, 12.01, 56.52], [1.96, 16.54, 57.21], [1.97, 15.44, 55.01], [3.94, 14.02, 54.92], [3.94, 12.44, 52.82], [1.96, 16.73, 52.87], [1.96, 15.44, 50.78], [3.94, 14.03, 50.77], [3.93, 12.46, 48.69], [1.96, 16.76, 48.69], [1.96, 15.44, 46.61], [3.94, 14.03, 46.61], [3.93, 12.46, 44.53], [1.96, 16.76, 44.53], [1.96, 15.44, 42.45], [3.94, 14.03, 42.45], [3.93, 12.46, 40.37], [1.96, 16.76, 40.37], [1.95, 15.38, 38.39], [3.93, 14.05, 38.36], [3.95, 12.59, 36.23], [1.95, 16.61, 36.34], [1.95, 15.43, 34.2], [3.93, 14.05, 34.07]], "relaxed_positions_A": [[1.96, 1.84, 6.79], [3.94, 0.79, 7.78], [0.0, 3.92, 10.2], [1.98, 2.33, 10.54], [0.0, 0.08, 12.64], [1.98, 1.68, 13.0], [1.98, 2.8, 15.55], [0.0, 4.4, 15.91], [1.98, 2.16, 17.99], [0.0, 0.56, 18.35], [0.0, 3.93, 20.9], [1.98, 2.33, 21.26], [0.0, 0.08, 23.34], [1.98, 1.68, 23.7], [1.98, 2.8, 26.25], [0.0, 4.4, 26.61], [1.97, 2.22, 28.68], [3.94, 0.64, 29.1], [3.81, 4.64, 31.47], [1.85, 3.14, 32.06], [1.96, 6.33, 6.79], [3.94, 5.27, 7.78], [0.0, 8.41, 10.2], [1.98, 6.82, 10.54], [0.0, 4.57, 12.64], [1.98, 6.17, 13.0], [1.98, 7.29, 15.55], [0.0, 8.89, 15.91], [1.98, 6.65, 17.99], [0.0, 5.05, 18.35], [0.0, 8.42, 20.9], [1.98, 6.82, 21.26], [0.0, 4.57, 23.34], [1.98, 6.17, 23.7], [1.98, 7.29, 26.25], [0.0, 8.89, 26.61], [1.99, 6.77, 28.65], [0.03, 5.16, 28.89], [3.93, 8.15, 31.56], [2.0, 6.49, 32.13], [1.96, 10.81, 6.79], [3.94, 9.76, 7.78], [0.0, 12.9, 10.2], [1.98, 11.3, 10.54], [0.0, 9.06, 12.64], [1.98, 10.66, 13.0], [1.98, 11.78, 15.55], [0.0, 13.38, 15.91], [1.98, 11.13, 17.99], [0.0, 9.54, 18.35], [0.0, 12.9, 20.9], [1.98, 11.3, 21.26], [0.0, 9.06, 23.34], [1.98, 10.66, 23.7], [1.98, 11.78, 26.25], [0.0, 13.38, 26.61], [1.98, 11.08, 28.72], [0.01, 9.45, 29.06], [0.0, 12.71, 31.76], [1.98, 11.08, 32.26], [1.96, 15.3, 6.79], [3.94, 14.25, 7.78], [0.0, 17.39, 10.2], [1.98, 15.79, 10.54], [0.0, 13.55, 12.64], [1.98, 15.15, 13.0], [1.98, 16.27, 15.55], [0.0, 17.87, 15.91], [1.98, 15.62, 17.99], [0.0, 14.02, 18.35], [0.0, 17.39, 20.9], [1.98, 15.79, 21.26], [0.0, 13.55, 23.34], [1.98, 15.15, 23.7], [1.98, 16.27, 26.25], [0.0, 17.87, 26.61], [1.98, 15.57, 28.74], [3.96, 13.96, 29.12], [3.92, 0.19, 31.93], [1.94, 16.54, 32.26], [3.93, 0.03, 56.54], [1.96, 4.57, 57.23], [1.96, 3.47, 55.03], [3.94, 2.05, 54.94], [3.94, 0.46, 52.85], [1.96, 4.76, 52.9], [1.96, 3.47, 50.8], [3.93, 2.06, 50.8], [3.93, 0.48, 48.72], [1.95, 4.79, 48.72], [1.96, 3.47, 46.64], [3.93, 2.06, 46.63], [3.93, 0.48, 44.55], [1.95, 4.79, 44.56], [1.96, 3.47, 42.47], [3.93, 2.06, 42.47], [3.93, 0.48, 40.39], [1.95, 4.79, 40.39], [1.95, 3.54, 38.24], [3.93, 2.09, 38.31], [3.92, 0.28, 36.44], [1.95, 4.78, 36.03], [1.9, 2.96, 34.3], [3.88, 1.58, 34.25], [3.93, 6.02, 56.54], [1.96, 10.55, 57.23], [1.96, 9.45, 55.03], [3.94, 8.03, 54.94], [3.94, 6.45, 52.85], [1.96, 10.74, 52.9], [1.96, 9.45, 50.8], [3.93, 8.04, 50.8], [3.93, 6.47, 48.72], [1.95, 10.77, 48.72], [1.96, 9.45, 46.64], [3.93, 8.04, 46.63], [3.93, 6.47, 44.55], [1.95, 10.77, 44.56], [1.96, 9.45, 42.47], [3.93, 8.04, 42.47], [3.93, 6.47, 40.39], [1.95, 10.77, 40.39], [1.96, 9.41, 38.32], [3.93, 7.96, 38.2], [3.93, 6.52, 35.92], [1.97, 10.97, 36.43], [1.99, 9.93, 34.27], [0.02, 8.54, 34.15], [3.93, 12.0, 56.54], [1.96, 16.53, 57.23], [1.96, 15.44, 55.03], [3.94, 14.02, 54.94], [3.94, 12.43, 52.85], [1.96, 16.73, 52.9], [1.96, 15.44, 50.8], [3.93, 14.03, 50.8], [3.93, 12.45, 48.72], [1.95, 16.76, 48.72], [1.96, 15.44, 46.64], [3.93, 14.03, 46.63], [3.93, 12.45, 44.55], [1.95, 16.76, 44.56], [1.96, 15.44, 42.47], [3.93, 14.03, 42.47], [3.93, 12.45, 40.39], [1.95, 16.76, 40.39], [1.95, 15.38, 38.4], [3.93, 14.03, 38.38], [3.95, 12.59, 36.24], [1.94, 16.61, 36.35], [1.95, 15.43, 34.21], [3.93, 14.03, 34.07]], "largest_force_eV_per_A": 0.023}, "notes_on_the_results": {"warnings": ["Alone, the slab of InS has rearranged, moving an atom of S by 1.8 Å. Its bare levels are that slab's, and the work is measured against it."]}, "run_times": ["structure search with the learned potential PET-MAD and D3 (152 atoms): 153 s on 16 vCPUs (AMD EPYC).", "r²SCAN+rVV10 potentials and edges of a bulk crystal in our DFT code, 2 runs (4 to 8 atoms): 4 to 10 s each on 16 vCPUs (AMD EPYC, Intel Xeon).", "HSE06 band edges of a bulk crystal in our DFT code, 2 runs (4 to 8 atoms): 7 to 8 s each on 16 vCPUs (AMD EPYC).", "r²SCAN+rVV10 relaxation of a slab in our DFT code, 5 runs (72 to 152 atoms): 74 to 1,469 s each on 16 vCPUs (AMD EPYC, Intel Xeon).", "r²SCAN+rVV10 single point of a slab in our DFT code, 5 runs (72 to 152 atoms): 114 to 661 s each on 16 vCPUs (Intel Xeon)."]}